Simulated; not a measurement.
{"series": "NH₂ replaced by X (0.9 per nm²), on a rearranged form of amorphous Si₃N₄ with NH₂ and NH", "what_changes": "the halogen X", "about": "These values are gathered from the members' own records, and the series may have further members that aren't given here. A pair of members is compared in the methods that have both. The methods disagree on it if two put it in opposite orders, each by more than any stated margin, and it's otherwise too close to tell if one is within that margin. Signs are counted likewise. A percentage is null where the mean size is within the margin. Agreement between methods doesn't show that they're right.", "quantities": [{"quantity": "the mean energy of NH₂(surface) + HX(g) → X(surface) + NH₃(g), in eV", "methods_and_checks": ["r²SCAN+rVV10, on the lowest structures that a search on learned potentials and DFT's relaxations found. A mean or a change counts from the starting surface. RPBE, rev-vdW-DF2 and HSE06 are single points on the r²SCAN+rVV10 structures and lattice, and of those only rev-vdW-DF2 has dispersion. The cell keeps the untreated lattice, so a modified layer can be strained. Energies have no zero-point, thermal or spin–orbit terms, and none is a barrier. These values haven't been checked against measurements. The starting surface is a rearranged form, which a search with nothing added found below the surface as it was first made."], "members": [{"member": "F", "note": "The added atoms lie on the surface, and break none of its back bonds.", "r²SCAN+rVV10": -1.02, "RPBE": -1.16, "rev-vdW-DF2": -0.95, "HSE06": -1.07}, {"member": "Cl", "note": "The added atoms lie on the surface, and break none of its back bonds.", "r²SCAN+rVV10": -0.58, "RPBE": -0.65, "rev-vdW-DF2": -0.56, "HSE06": -0.6}, {"member": "Br", "note": "The added atoms lie on the surface, and break none of its back bonds.", "r²SCAN+rVV10": -0.57, "RPBE": -0.59, "rev-vdW-DF2": -0.54, "HSE06": -0.57}], "agreement": {"margin": 0.03, "all methods": {"on_each_member's_sign": {"agree": 3, "disagree": 0}, "on_each_pair's_order": {"agree": 2, "disagree": 0, "too_close_to_tell": 1}}, "RPBE against r²SCAN+rVV10": {"on_each_member's_sign": {"agree": 3, "disagree": 0}, "on_each_pair's_order": {"agree": 2, "disagree": 0, "too_close_to_tell": 1}, "mean_difference": -0.0767, "mean_absolute_difference_as_percent_of_the_mean_size": 10.6, "mean_absolute_difference_in_changes_between_members_as_percent_of_their_mean_size": 26.7}, "rev-vdW-DF2 against r²SCAN+rVV10": {"on_each_member's_sign": {"agree": 3, "disagree": 0}, "on_each_pair's_order": {"agree": 2, "disagree": 0, "too_close_to_tell": 1}, "mean_difference": 0.04, "mean_absolute_difference_as_percent_of_the_mean_size": 5.5, "mean_absolute_difference_in_changes_between_members_as_percent_of_their_mean_size": 11.1}, "HSE06 against r²SCAN+rVV10": {"on_each_member's_sign": {"agree": 3, "disagree": 0}, "on_each_pair's_order": {"agree": 2, "disagree": 0, "too_close_to_tell": 1}, "mean_difference": -0.0233, "mean_absolute_difference_as_percent_of_the_mean_size": 3.2, "mean_absolute_difference_in_changes_between_members_as_percent_of_their_mean_size": 11.1}}}, {"quantity": "the rise of the vacuum level over the slab's inside, in eV", "methods_and_checks": ["r²SCAN+rVV10, on the lowest structures that a search on learned potentials and DFT's relaxations found. A mean or a change counts from the starting surface. RPBE, rev-vdW-DF2 and HSE06 are single points on the r²SCAN+rVV10 structures and lattice, and of those only rev-vdW-DF2 has dispersion. The cell keeps the untreated lattice, so a modified layer can be strained. Energies have no zero-point, thermal or spin–orbit terms, and none is a barrier. These values haven't been checked against measurements. The starting surface is a rearranged form, which a search with nothing added found below the surface as it was first made."], "members": [{"member": "F", "r²SCAN+rVV10": 0.16, "RPBE": 0.15, "rev-vdW-DF2": 0.15, "HSE06": 0.16}, {"member": "Cl", "r²SCAN+rVV10": 0.26, "RPBE": 0.26, "rev-vdW-DF2": 0.25, "HSE06": 0.26}, {"member": "Br", "r²SCAN+rVV10": 0.31, "RPBE": 0.31, "rev-vdW-DF2": 0.3, "HSE06": 0.32}], "agreement": {"margin": 0.03, "all methods": {"on_each_member's_sign": {"agree": 3, "disagree": 0}, "on_each_pair's_order": {"agree": 3, "disagree": 0}}, "RPBE against r²SCAN+rVV10": {"on_each_member's_sign": {"agree": 3, "disagree": 0}, "on_each_pair's_order": {"agree": 3, "disagree": 0}, "mean_difference": -0.00333, "mean_absolute_difference_as_percent_of_the_mean_size": 1.4, "mean_absolute_difference_in_changes_between_members_as_percent_of_their_mean_size": 6.7}, "rev-vdW-DF2 against r²SCAN+rVV10": {"on_each_member's_sign": {"agree": 3, "disagree": 0}, "on_each_pair's_order": {"agree": 3, "disagree": 0}, "mean_difference": -0.01, "mean_absolute_difference_as_percent_of_the_mean_size": 4.1, "mean_absolute_difference_in_changes_between_members_as_percent_of_their_mean_size": 0.0}, "HSE06 against r²SCAN+rVV10": {"on_each_member's_sign": {"agree": 3, "disagree": 0}, "on_each_pair's_order": {"agree": 3, "disagree": 0}, "mean_difference": 0.00333, "mean_absolute_difference_as_percent_of_the_mean_size": 1.4, "mean_absolute_difference_in_changes_between_members_as_percent_of_their_mean_size": 6.7}}}]}